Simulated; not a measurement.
{"formula": "YNiCuSn2", "space_group": "I-4m2", "property": "plasma frequency and Fermi velocity", "method": {"name": "r²SCAN", "program": "The DFT code and BoltzTraP2 26.3.1", "known_error": "In our tests on 28 metals, its plasma frequencies missed the measured ones by 13% in the median and were mostly too high, most of all in the magnets Fe and FeSn, at 1.7 and 2.6 times the measured."}, "notes": ["BoltzTraP2 interpolated the bands from 180 irreducible k-points. The sums over the Fermi surface are at 300 K, without spin–orbit coupling. The plasma frequency is Drude's, unscreened. All electrons are taken to have one mean free path λ, which isn't calculated. Correlations that make electrons heavier are left out."], "values": {"plasma_frequency_eV": 5.22, "rms_fermi_velocity_1e5_m_per_s": 7.35, "resistivity_times_mean_free_path_1e-16_ohm_m2": 13.7, "lowest_plasma_frequency_eV": 4.68, "highest_plasma_frequency_eV": 6.15, "resistivity_times_mean_free_path_along_best_axis_1e-16_ohm_m2": 10.1, "resistivity_times_mean_free_path_along_worst_axis_1e-16_ohm_m2": 16.8}, "structure": {"cell": {"a": 4.305, "c": 10.767}, "sites": [["Y", "2a", 0, 0, 0], ["Ni", "2c", 0, 0.5, 0.25], ["Cu", "2d", 0, 0.5, 0.75], ["Sn", "4e", 0, 0, 0.3705]], "relaxed_in": "r²SCAN", "starting_structure": "a guess, made by putting other elements into a known structure and scaling its cell"}, "ground_state": {"method": "r²SCAN", "program": "dft", "energy_above_hull_meV_per_atom": 102, "magnetic_order": "none"}, "notes_on_the_results": {"notes": ["The plasma frequency is 4.68 eV in the ab plane and 6.15 along c, with a root mean square of 5.22. On their own k-mesh, these sums have 0.38 states per eV and atom at the Fermi level.", "The resistivity times λ is 16.8 × 10⁻¹⁶ Ω m² in the ab plane and 10.1 along c, with a harmonic mean of 13.7."]}, "run_times": {"this_property": ["r²SCAN single point with band energies, 3 runs (5 atoms, 512 k-points): from 15 s (bands at 89 k-points) to 32 s (bands at 320 k-points) on 4 vCPUs (AMD EPYC), summing to 71 s.", "BoltzTraP2, band interpolation and Boltzmann transport, 2 runs (5 atoms, 3 bands): 6 s (89 irreducible k-points) and 6 s (180 irreducible k-points) on 4 vCPUs (AMD EPYC).", "Together these used 5.5 vCPU-minutes."]}}